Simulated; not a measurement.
{"series": "Reactions with HCl in the gas: protolysis, by its H–Cl, at a precursor's CH3O", "what_changes": "the precursor, which may be a fragment of one or the product of its earlier exchanges, and may never have been made", "about": "These values are gathered from the members' own records, and the series may have further members that aren't given here. A pair of members is compared in the methods that have both. The methods disagree on it if two put it in opposite orders, each by more than any stated margin, and it's otherwise too close to tell if one is within that margin. Signs are counted likewise. A percentage is null where the mean size is within the margin. Agreement between methods doesn't show that they're right.", "quantities": [{"quantity": "the reaction's enthalpy at 298 K, in kJ/mol", "methods_and_checks": ["Single points in def2-TZVPD in PySCF, on ωB97X-D3(BJ) structures (or in a few cases ωB97X-V's) that the learned potential OrbMol-v2 proposed, with harmonic thermal terms. Each is one reaction of free molecules in the gas, which was listed by rule, and the pair may react faster in another way. Against measurements on small molecules, ωB97M-V missed three of our five marks. Its reaction enthalpies are off by 7 kJ/mol on average (8%) in 27 cases with no transition metal, which passed, and by 20 (24%) in 14 with one, which missed. Its 16 rates of abstraction are off threefold on average, which passed. Its 12 other rates are off twentyfold, and their changes between like cases by 106%, which missed. The worst are its only two of transition metals: Ti(NMe2)4 with NH3 is ten million times too slow, for no known reason, and Fe(CO)4 with H2, which changes spin, 20,000 times too fast. Its 20 activation energies are off by 7 kJ/mol (42%), which missed. In that order CCSD(T), which lacks that Ti case, is off by 6%, 16%, elevenfold, eightfold and 21%. Four more cases have no calculated rate. Nearly all the rates are of silanes and germanes, and none is of Mo, W, Ru, Rh or Ir, nor of an exchange between centres, a silylation, an addition to an oxo or a transfer of O."], "members": [{"member": "Hf(CH3O)4 + HCl → Hf(CH3O)3Cl + CH3OH", "ωB97M-V": -36.2, "PW6B95-D3(BJ)": -37.2, "PBE0-D3(BJ)": -40.4, "r²SCAN-D4": -38.2}, {"member": "Nb(CH3O)5 + HCl → Nb(CH3O)4Cl + CH3OH", "note": "Its own record has doubts.", "ωB97M-V": -33.2, "PW6B95-D3(BJ)": -39.0, "PBE0-D3(BJ)": -40.6, "r²SCAN-D4": -35.1}, {"member": "Si(OCH3)4 + HCl → SiCl(OCH3)3 + CH3OH", "ωB97M-V": 11.5, "PW6B95-D3(BJ)": 8.4, "PBE0-D3(BJ)": 4.9, "r²SCAN-D4": 10.0}, {"member": "Ta(CH3O)5 + HCl → Ta(CH3O)4Cl + CH3OH", "note": "Its own record has doubts.", "ωB97M-V": -28.4, "PW6B95-D3(BJ)": -33.9, "PBE0-D3(BJ)": -35.9, "r²SCAN-D4": -31.1}], "agreement": {"margin": 4.0, "all methods": {"on_each_member's_sign": {"agree": 4, "disagree": 0}, "on_each_pair's_order": {"agree": 3, "disagree": 0, "too_close_to_tell": 3}}, "PW6B95-D3(BJ) against ωB97M-V": {"on_each_member's_sign": {"agree": 4, "disagree": 0}, "on_each_pair's_order": {"agree": 4, "disagree": 0, "too_close_to_tell": 2}, "mean_difference": -3.85, "mean_absolute_difference_as_percent_of_the_mean_size": 14.1, "mean_absolute_difference_in_changes_between_members_as_percent_of_their_mean_size": 11.4}, "PBE0-D3(BJ) against ωB97M-V": {"on_each_member's_sign": {"agree": 4, "disagree": 0}, "on_each_pair's_order": {"agree": 5, "disagree": 0, "too_close_to_tell": 1}, "mean_difference": -6.42, "mean_absolute_difference_as_percent_of_the_mean_size": 23.5, "mean_absolute_difference_in_changes_between_members_as_percent_of_their_mean_size": 7.2}, "r²SCAN-D4 against ωB97M-V": {"on_each_member's_sign": {"agree": 4, "disagree": 0}, "on_each_pair's_order": {"agree": 4, "disagree": 0, "too_close_to_tell": 2}, "mean_difference": -2.03, "mean_absolute_difference_as_percent_of_the_mean_size": 7.4, "mean_absolute_difference_in_changes_between_members_as_percent_of_their_mean_size": 2.5}}}, {"quantity": "the enthalpy of the fastest path's highest saddle over the free reactants at 298 K, in kJ/mol", "methods_and_checks": ["Single points in def2-TZVPD in PySCF, on ωB97X-D3(BJ) structures (or in a few cases ωB97X-V's) that the learned potential OrbMol-v2 proposed, with harmonic thermal terms. Each is one reaction of free molecules in the gas, which was listed by rule, and the pair may react faster in another way. Against measurements on small molecules, ωB97M-V missed three of our five marks. Its reaction enthalpies are off by 7 kJ/mol on average (8%) in 27 cases with no transition metal, which passed, and by 20 (24%) in 14 with one, which missed. Its 16 rates of abstraction are off threefold on average, which passed. Its 12 other rates are off twentyfold, and their changes between like cases by 106%, which missed. The worst are its only two of transition metals: Ti(NMe2)4 with NH3 is ten million times too slow, for no known reason, and Fe(CO)4 with H2, which changes spin, 20,000 times too fast. Its 20 activation energies are off by 7 kJ/mol (42%), which missed. In that order CCSD(T), which lacks that Ti case, is off by 6%, 16%, elevenfold, eightfold and 21%. Four more cases have no calculated rate. Nearly all the rates are of silanes and germanes, and none is of Mo, W, Ru, Rh or Ir, nor of an exchange between centres, a silylation, an addition to an oxo or a transfer of O."], "members": [{"member": "Nb(CH3O)5 + HCl → Nb(CH3O)4Cl + CH3OH", "note": "Its own record has doubts.", "ωB97M-V": -27.0, "PW6B95-D3(BJ)": -23.3, "PBE0-D3(BJ)": -33.4, "r²SCAN-D4": -32.7}, {"member": "Ta(CH3O)5 + HCl → Ta(CH3O)4Cl + CH3OH", "note": "Its own record has doubts.", "ωB97M-V": -27.7, "PW6B95-D3(BJ)": -24.7, "PBE0-D3(BJ)": -35.3, "r²SCAN-D4": -36.9}], "agreement": {"margin": 4.0, "all methods": {"on_each_member's_sign": {"agree": 2, "disagree": 0}, "on_each_pair's_order": {"agree": 0, "disagree": 0, "too_close_to_tell": 1}}, "PW6B95-D3(BJ) against ωB97M-V": {"on_each_member's_sign": {"agree": 2, "disagree": 0}, "on_each_pair's_order": {"agree": 0, "disagree": 0, "too_close_to_tell": 1}, "mean_difference": 3.35, "mean_absolute_difference_as_percent_of_the_mean_size": 12.2, "mean_absolute_difference_in_changes_between_members_as_percent_of_their_mean_size": null}, "PBE0-D3(BJ) against ωB97M-V": {"on_each_member's_sign": {"agree": 2, "disagree": 0}, "on_each_pair's_order": {"agree": 0, "disagree": 0, "too_close_to_tell": 1}, "mean_difference": -7.0, "mean_absolute_difference_as_percent_of_the_mean_size": 25.6, "mean_absolute_difference_in_changes_between_members_as_percent_of_their_mean_size": null}, "r²SCAN-D4 against ωB97M-V": {"on_each_member's_sign": {"agree": 2, "disagree": 0}, "on_each_pair's_order": {"agree": 0, "disagree": 0, "too_close_to_tell": 1}, "mean_difference": -7.45, "mean_absolute_difference_as_percent_of_the_mean_size": 27.2, "mean_absolute_difference_in_changes_between_members_as_percent_of_their_mean_size": null}}}]}